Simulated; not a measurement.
{"property": "nucleation of a metal on a surface: a small cluster, flat against heaped", "metal": "Al", "atoms": 3, "substrate": "Si(111), with one H on each top Si atom", "series": ["Al clusters on Si(111), with one H on each top Si atom, by the number of atoms", "Clusters of 3 atoms on Si(111), with one H on each top Si atom, by the metal", "Clusters of 3 Al atoms, by the substrate"], "slab": "The slab was cut from the bulk crystal, with 3 bilayers and an H-capped back. The lowest bilayer and its H are held. Its cell has 72 atoms.", "method": "Plane-wave PAW DFT, with a dipole correction, a 2×2 k-mesh and 0.03 eV of Gaussian smearing, from which the energies are extrapolated to none. r²SCAN+rVV10 (cutoff 510 eV) chose the structures. PBEsol (510 eV) and rev-vdW-DF2 (510 eV) relaxed those again wherever they give a value, with no wider search. All are on r²SCAN+rVV10's lattice. In the DFT code each final energy had a search for lower electronic states with collinear spins, which doesn't try every magnetic order. There is no spin–orbit, zero-point or thermal term, and no vibrations were calculated. The free atom is in each method's lowest state, which needn't be the real atom's.", "search": "The learned potentials PET-MAD-S v1.6.0 and PET-OMat-S v1.0.0 (with D3) and a third one relaxed 434 random, grown and altered starts, some of them as deep as the lone adatom, and any that split or came within 4.3 Å of its periodic image was dropped. r²SCAN+rVV10 at 450 eV on a 1×1 k-mesh shifted off Γ began to relax 27 of their low structures, and went on with 14, of which 6 had the full settings. A potential also chose some of the relaxations' steps, but every structure here ends on DFT's own forces (at most 0.06 eV/Å, or 0.08 in the other relaxed methods).", "definitions": "A cluster is heaped if an atom sits on top of others, or stands over 1.2 Å above one and clearly further from the slab, so an upright one counts. Any other is called flat, and can be tilted, puckered or even three-dimensional. Either may be a saddle. One under which a bond of the slab has parted counts apart, as reacted. Reactions, alloying and defects weren't searched for. But for their difference, the energies are of the lower of flat and heaped, and a positive binding is a gain.", "known_errors": "This method missed our own marks against measurements. In r²SCAN+rVV10, dimers' binding on metals had a median error of 47% (0.09 eV; always guessing the measured median gives 34%), too strong in 6 of 14, with the right sign in 10 of 11 changes over 0.1 eV. Lone atoms' binding, nearly all on metals, had a median error of 26% (0.53 eV; always guessing the measured median gives 15%), too strong in 21 of 26, with the right sign in 48 of 62 changes over 0.1 eV. Whether the flat cluster of six is the lower gave the observed wetting in 50 of 59 pairs, and wrongly said 'wets' in 9 and 'does not wet' in 0, while guessing that metals alone are wetted gets 50. No nitride, silica or passivated face was among these. A search of twice the effort from another seed, on 25 random pairs of this sort, ended over 0.1 eV lower for 8 of 129 structures and as much higher for 1 (by at most 1.2 eV, or 11% of that one's binding against free atoms). It found 6 forms that the first hadn't, and missed 3. With a denser mesh (and a metal one layer thicker) or a wider sheet, the binding per atom of 12 clusters of four against free atoms moved by at most 0.09 eV (2%). Heaped less flat moved by at most 0.11 eV (10% of its mean size), but for one case whose new search missed the lowest heap, by 2.0 eV.", "doubts": ["Some of these results are doubtful; see the notes after them."], "note": "Its flat form's atoms differ in height by 0.9 Å, so that form isn't a level layer.", "energies_eV": {"heaped less flat, for the whole cluster (positive if flat is lower)": {"r²SCAN+rVV10": -0.13, "PBEsol": 0.31, "rev-vdW-DF2": 0.08}, "binding per atom, against lone adatoms": {"r²SCAN+rVV10": 0.75, "PBEsol": 0.52, "rev-vdW-DF2": 0.6}, "binding of the last atom, against a lone adatom": {"r²SCAN+rVV10": 1.24, "PBEsol": 0.84, "rev-vdW-DF2": 0.98}, "energy per atom over the bulk metal": {"r²SCAN+rVV10": 2.17, "PBEsol": 1.92, "rev-vdW-DF2": 1.87}, "binding per atom, against free atoms": {"r²SCAN+rVV10": 1.57, "PBEsol": 1.88, "rev-vdW-DF2": 1.48}}, "agreement_on_the_sign": {"heaped less flat, for the whole cluster (positive if flat is lower)": "the methods disagree", "binding per atom, against lone adatoms": "all 3 methods agree"}, "changes_of_form": ["Of the flat structures that r²SCAN+rVV10 followed, 9 reacted with the surface and 1 became heaped. So the one that is given may be barely stable, or a saddle."], "reacted_over_the_lowest_intact_in_r²SCAN+rVV10_eV": -2.34, "structures_in_r²SCAN+rVV10": {"surface_cell_ang": [[11.53, 0.0], [-5.77, 9.99]], "flat": {"shape": "planar", "raised_atoms": 0, "distances_between_neighbours_ang": [2.65, 2.74], "each_atom's_nearest_in_the_slab_ang": ["H 2.10", "H 1.88, Si 2.66, Si 2.86, Si 3.03", "H 1.99"], "heights_over_the_clean_slab's_highest_atom_but_H_ang": [2.21, 2.03, 2.96], "largest_move_of_a_slab_atom_but_H_ang": 0.18, "atoms'_Hirshfeld_moments_muB": [0.1, 0.2, 0.1], "moment_of_the_cell_muB": 1.0, "highest_filled_and_lowest_empty_level_on_the_mesh_from_the_vacuum_eV": [-3.88, -3.74], "binding_within_the_cluster_lifted_off_and_frozen_eV": 3.4, "binding_of_that_frozen_cluster_to_the_slab_eV": 1.17, "distance_to_its_periodic_image_ang": 6.5, "atoms_from_its_middle_ang": ["Al -1.27 -2.25 -0.19", "Al 0.30 -0.12 -0.37", "Al 0.97 2.37 0.56"], "nearest_slab_atoms_ang": ["H 2.08 -0.40 -0.93", "H 0.00 3.30 -0.90", "H 0.12 -3.66 -0.89", "H -2.37 -0.04 -0.85", "Si 1.90 -0.32 -2.49", "Si -0.06 0.84 -3.04", "Si 0.00 -3.59 -2.41", "Si -2.01 -2.48 -2.97", "Si -2.01 -0.22 -2.31", "H 3.73 3.04 -0.89", "Si -0.06 3.09 -2.45", "H -4.13 -3.72 -0.87"]}, "heaped": {"shape": "planar", "raised_atoms": 1, "distances_between_neighbours_ang": [2.49, 2.64, 2.82], "each_atom's_nearest_in_the_slab_ang": ["H 1.85", "H 2.15, H 2.31, Si 2.68, Si 2.77, Si 2.86", "H 3.64"], "heights_over_the_clean_slab's_highest_atom_but_H_ang": [2.88, 1.86, 4.41], "largest_move_of_a_slab_atom_but_H_ang": 0.14, "atoms'_Hirshfeld_moments_muB": [0.4, 0.1, 0.4], "moment_of_the_cell_muB": 1.0, "highest_filled_and_lowest_empty_level_on_the_mesh_from_the_vacuum_eV": [-4.25, -3.79], "binding_within_the_cluster_lifted_off_and_frozen_eV": 4.08, "binding_of_that_frozen_cluster_to_the_slab_eV": 0.63, "distance_to_its_periodic_image_ang": 9.4, "atoms_from_its_middle_ang": ["Al 1.32 -0.78 -0.17", "Al -0.96 0.53 -1.19", "Al -0.36 0.24 1.36"], "nearest_slab_atoms_ang": ["H 2.39 -1.33 -1.57", "H -1.66 -1.46 -1.57", "H 0.48 2.31 -1.56", "Si -1.73 -1.21 -3.08", "Si 0.24 2.20 -3.05", "Si 0.25 -0.08 -3.71", "Si 2.20 -1.21 -3.17", "H -3.75 2.22 -1.52"]}, "reacted": {"shape": "planar", "distances_between_neighbours_ang": [2.57, 2.67, 2.83], "each_atom's_nearest_in_the_slab_ang": ["H 1.59, Si 2.64", "H 1.59, Si 2.47", "H 2.44, Si 2.68"], "heights_over_the_clean_slab's_highest_atom_but_H_ang": [2.14, 2.48, 2.19], "slab_bonds_parted": {"H–Si": 2}, "largest_move_of_a_slab_atom_but_H_ang": 0.14, "bader_charge_e": 2.99, "atoms'_Hirshfeld_moments_muB": [0.1, 0.2, 0.4], "moment_of_the_cell_muB": 1.0, "highest_filled_and_lowest_empty_level_on_the_mesh_from_the_vacuum_eV": [-4.74, -3.97], "distance_to_its_periodic_image_ang": 9.1, "atoms_from_its_middle_ang": ["Al 0.62 1.43 -0.13", "Al -1.46 -0.04 0.21", "Al 0.83 -1.39 -0.08"], "nearest_slab_atoms_ang": ["H -2.43 -0.28 1.44", "H 1.77 2.30 0.55", "H -0.18 3.20 -0.85", "H -0.31 -3.42 -0.81", "Si -2.14 0.00 -2.16", "Si 1.62 0.10 -2.17", "Si -0.24 3.31 -2.39", "Si 1.65 -2.16 -2.96", "Si -0.29 1.08 -3.14", "Si -0.29 -3.34 -2.32"]}}, "lone_adatom": {"binding_against_the_free_atom_eV": {"r²SCAN+rVV10": 0.82, "PBEsol": 1.37, "rev-vdW-DF2": 0.87}, "in_r²SCAN+rVV10": {"each_atom's_nearest_in_the_slab_ang": ["H 2.35, H 2.49, H 2.52"], "heights_over_the_clean_slab's_highest_atom_but_H_ang": [1.9], "largest_move_of_a_slab_atom_but_H_ang": 0.07, "bader_charge_e": 0.53, "atoms'_Hirshfeld_moments_muB": [-0.3], "moment_of_the_cell_muB": -1.0, "highest_filled_and_lowest_empty_level_on_the_mesh_from_the_vacuum_eV": [-3.72, -3.51]}}, "free_atom's_unpaired_electrons": {"r²SCAN+rVV10": 1.0, "PBEsol": 1.0, "rev-vdW-DF2": 1.0, "HSE06+D3(BJ)": 1.0}, "bulk_metal_cohesive_energy_eV": {"r²SCAN+rVV10": 3.74, "PBEsol": 3.81, "rev-vdW-DF2": 3.35}, "clean_slab_in_r²SCAN+rVV10": {"band_edges_from_the_vacuum_on_a_3x3_mesh_through_Gamma_eV": [-4.92, -3.63]}, "other_runs": "Those of the lone adatom, the clean slab and the other references are in this pair's record of two atoms, and each smaller cluster's in its own.", "notes_on_the_results": {"doubts": ["The lone adatom is only metastable. A separate search found one that stretches or opens a bond of the surface, and is more strongly bound by 0.21 eV in PBEsol (13% of its binding), 0.57 eV in r²SCAN+rVV10 (41% of its binding) and 0.34 eV in rev-vdW-DF2 (28% of its binding).", "With 2 and 3 Al a reacted structure lies lower in r²SCAN+rVV10, so the intact ones that the energies use are only metastable.", "The program questioned the state or energy of the lone adatom in HSE06+D3(BJ) (dispersion_reference_change)."]}, "run_times": ["relaxations with a learned potential, and not DFT, 4 runs (75 atoms): 1 to 17 s each on one shared H100.", "search for a cluster's structures on the learned potential PET-MAD-S v1.6.0 (75 atoms): 327 s on 8 vCPUs (Intel Xeon).", "search for a cluster's structures on the learned potential PET-OMat-S v1.0.0 (75 atoms): 256 s on 8 vCPUs (Intel Xeon).", "r²SCAN+rVV10 points of a first look at a cluster, in the DFT code, 9 runs (75 atoms): 44 to 159 s each on 8 vCPUs (AMD EPYC, Intel Xeon).", "r²SCAN+rVV10 points of a first look at a cluster (first steps chosen on PET-MAD-S v1.6.0, corrected to them), in the DFT code, 9 runs (75 atoms): 67 to 142 s each on 8 vCPUs (AMD EPYC).", "r²SCAN+rVV10 points of a first look at a cluster (first steps chosen on PET-OMat-S v1.0.0, corrected to them), in the DFT code, 9 runs (75 atoms): 61 to 399 s each on 8 vCPUs (AMD EPYC, Intel Xeon).", "r²SCAN+rVV10 points that relax a cluster (first steps chosen on PET-OMat-S v1.0.0, corrected to them), in the DFT code, 4 runs (75 atoms): 151 to 644 s each on 8 vCPUs (AMD EPYC).", "r²SCAN+rVV10 points that relax a cluster (first steps chosen on PET-MAD-S v1.6.0, corrected to them), in the DFT code, 6 runs (75 atoms): 78 to 767 s each on 8 vCPUs (AMD EPYC, Intel Xeon).", "r²SCAN+rVV10 points that relax a cluster, in the DFT code, 4 runs (75 atoms): 33 to 1,260 s each on 8 vCPUs (AMD EPYC, Intel Xeon).", "r²SCAN+rVV10 points that relax a cluster, with the search for lower states (first steps chosen on PET-OMat-S v1.0.0, corrected to them), in the DFT code, 2 runs (75 atoms): 162 to 297 s each on 16 vCPUs (AMD EPYC).", "r²SCAN+rVV10 points that relax a cluster, with the search for lower states (first steps chosen on PET-MAD-S v1.6.0, corrected to them), in the DFT code, 2 runs (75 atoms): 473 to 740 s each on 16 vCPUs (AMD EPYC 9755, Intel Xeon).", "r²SCAN+rVV10 points that relax a cluster, with the search for lower states, in the DFT code, 2 runs (75 atoms): 260 to 296 s each on 16 vCPUs (AMD EPYC, Intel Xeon).", "search for a cluster's structures at the lone adatom's depth, on the learned potential PET-MAD-S v1.6.0, 2 runs (75 atoms): 67 to 77 s each on 16 vCPUs (Intel Xeon).", "search for a cluster's structures at the lone adatom's depth, on the learned potential PET-OMat-S v1.0.0, 2 runs (75 atoms): 50 to 55 s each on 16 vCPUs (Intel Xeon).", "PBEsol points that relax a cluster, with the search for lower states, in the DFT code (75 atoms): 575 s on 16 vCPUs (Intel Xeon).", "rev-vdW-DF2 points that relax a cluster, with the search for lower states, in the DFT code (75 atoms): 262 s on 16 vCPUs (Intel Xeon).", "r²SCAN+rVV10 single points of a cluster lifted off its slab, with the search for lower states, in the DFT code, 2 runs (3 atoms): 122 to 223 s each on 8 vCPUs (AMD EPYC 9755).", "PBEsol points that relax a cluster, with the search for lower states (first steps chosen on PET-OMat-S v1.0.0, corrected to them), in the DFT code (75 atoms): 84 s on 16 vCPUs (AMD EPYC).", "rev-vdW-DF2 points that relax a cluster, with the search for lower states (first steps chosen on PET-OMat-S v1.0.0, corrected to them), in the DFT code (75 atoms): 133 s on 16 vCPUs (AMD EPYC)."]}